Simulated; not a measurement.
{"formula": "Sr3Lu4O9", "space_group": "R3", "property": "Raman spectrum", "method": {"name": "harmonic modes at Γ, from force constants, Born charges and Raman tensors by perturbation theory in r²SCAN, with Placzek's formula for a powder's areas at 532 nm and 300 K, off resonance", "program": "The DFT code, with our own scripts for the modes, their symmetries and their areas", "known_error": "In our tests on 40 insulators, half of 110 measured Raman lines were met within 1.4%, and nine in ten within 7%; the line of largest area was the one that is measured strongest in 8 of 10 crystals (whose spectra we took from memory), and no efficiency was set against a measured one."}, "notes": ["Strongest means of largest area. Widths aren't calculated, and a narrow line may stand taller.", "Only a few kinds of bond are examined in naming a mode's motion, so it may also stretch others.", "Polar modes are given at their transverse frequencies, with only the Raman area that is scattered within about 15 cm⁻¹ of those. Their longitudinal and oblique waves scatter at other frequencies, and are left out of the lines, the total and the shares.", "Stability away from Γ wasn't calculated.", "The remaining notes are on the crystal's structure and ground state.", "The gap in r²SCAN is typically 20 to 30% too narrow, by our tests."], "caution": "Some of these results are doubtful; see the notes after them.", "values": {"lines_allowed_by_symmetry": 30, "strongest_line_cm-1": 367, "strongest_line_percent_of_area": 15, "strongest_line_efficiency_1e-9_per_cm_per_sr": 22, "total_efficiency_1e-9_per_cm_per_sr": 150, "lines": [{"frequency_cm-1": 76, "symmetry": "A", "area_percent_of_strongest": 35, "kinetic_energy_and_motion": "Sr 78%, Lu 17%"}, {"frequency_cm-1": 85, "symmetry": "E", "area_percent_of_strongest": 6, "kinetic_energy_and_motion": "Lu 63%, Sr 26%"}, {"frequency_cm-1": 103, "symmetry": "E", "area_percent_of_strongest": 7, "kinetic_energy_and_motion": "Lu 53%, Sr 35%"}, {"frequency_cm-1": 114, "symmetry": "A", "area_percent_of_strongest": 19, "kinetic_energy_and_motion": "Sr 53%, Lu 46%"}, {"frequency_cm-1": 134, "symmetry": "A", "area_percent_of_strongest": 3, "kinetic_energy_and_motion": "Sr 77%, Lu 16%"}, {"frequency_cm-1": 140, "symmetry": "A", "area_percent_of_strongest": 70, "kinetic_energy_and_motion": "Lu 69%, Sr 30%"}, {"frequency_cm-1": 141, "symmetry": "E", "area_percent_of_strongest": 18, "kinetic_energy_and_motion": "Sr 49%, Lu 37%"}, {"frequency_cm-1": 158, "symmetry": "E", "area_percent_of_strongest": 7, "kinetic_energy_and_motion": "Sr 64%, Lu 29%"}, {"frequency_cm-1": 170, "symmetry": "E", "area_percent_of_strongest": 21, "kinetic_energy_and_motion": "Sr 55%, Lu 44%"}, {"frequency_cm-1": 185, "symmetry": "A", "area_percent_of_strongest": 8, "kinetic_energy_and_motion": "Lu 90%"}, {"frequency_cm-1": 185, "symmetry": "E", "area_percent_of_strongest": 8, "kinetic_energy_and_motion": "Lu 68%, Sr 24%"}, {"frequency_cm-1": 197, "symmetry": "A", "area_percent_of_strongest": 4, "kinetic_energy_and_motion": "Lu 63%, Sr 28%"}, {"frequency_cm-1": 204, "symmetry": "E", "area_percent_of_strongest": 59, "kinetic_energy_and_motion": "O 74%, Sr 16%"}, {"frequency_cm-1": 229, "symmetry": "E", "area_percent_of_strongest": 31, "kinetic_energy_and_motion": "O 82%, Lu 17%"}, {"frequency_cm-1": 238, "symmetry": "A", "area_percent_of_strongest": 10, "kinetic_energy_and_motion": "O 81%, Lu 17%"}, {"frequency_cm-1": 255, "symmetry": "E", "area_percent_of_strongest": 13, "kinetic_energy_and_motion": "O 92%"}, {"frequency_cm-1": 259, "symmetry": "A", "area_percent_of_strongest": 34, "kinetic_energy_and_motion": "O 98%"}, {"frequency_cm-1": 270, "symmetry": "A", "area_percent_of_strongest": 4, "kinetic_energy_and_motion": "O 93%"}, {"frequency_cm-1": 294, "symmetry": "A", "area_percent_of_strongest": 6, "kinetic_energy_and_motion": "O 95%"}, {"frequency_cm-1": 326, "symmetry": "E", "area_percent_of_strongest": 38, "kinetic_energy_and_motion": "O 92%"}, {"frequency_cm-1": 367, "symmetry": "E", "area_percent_of_strongest": 100, "kinetic_energy_and_motion": "O 99%"}, {"frequency_cm-1": 386, "symmetry": "E", "area_percent_of_strongest": 71, "kinetic_energy_and_motion": "O 99%; stretches Lu–O"}, {"frequency_cm-1": 412, "symmetry": "A", "area_percent_of_strongest": 9, "kinetic_energy_and_motion": "O 97%; stretches Lu–O"}, {"frequency_cm-1": 454, "symmetry": "E", "area_percent_of_strongest": 16, "kinetic_energy_and_motion": "O 98%; stretches Lu–O"}, {"frequency_cm-1": 454, "symmetry": "A", "area_percent_of_strongest": 6, "kinetic_energy_and_motion": "O 97%; stretches Lu–O"}, {"frequency_cm-1": 490, "symmetry": "E", "area_percent_of_strongest": 20, "kinetic_energy_and_motion": "O 99%; stretches Lu–O"}, {"frequency_cm-1": 514, "symmetry": "E", "area_percent_of_strongest": 34, "kinetic_energy_and_motion": "O 99%; stretches Lu–O"}, {"frequency_cm-1": 554, "symmetry": "A", "area_percent_of_strongest": 7, "kinetic_energy_and_motion": "O 99%; stretches Lu–O"}, {"frequency_cm-1": 604, "symmetry": "A", "area_percent_of_strongest": 8, "kinetic_energy_and_motion": "O 98%; stretches Lu–O"}, {"frequency_cm-1": 674, "symmetry": "A", "area_percent_of_strongest": 1, "kinetic_energy_and_motion": "O 99%; stretches Lu–O"}], "optical_modes_by_where_symmetry_allows_them": {"Raman and infrared": "15A + 15E"}, "mean_electronic_permittivity": 3.73}, "structure": {"cell": {"a": 5.862, "c": 24.71}, "sites": [["Sr", "3a", 0, 0, 0], ["Sr", "3a", 0, 0, 0.1704], ["Sr", "3a", 0, 0, 0.568], ["Lu", "3a", 0, 0, 0.3047], ["Lu", "3a", 0, 0, 0.4296], ["Lu", "3a", 0, 0, 0.743], ["Lu", "3a", 0, 0, 0.8685], ["O", "9b", 0.0218, 0.6133, 0.0351], ["O", "9b", 0.0821, 0.3449, 0.4775], ["O", "9b", 0.0875, 0.7491, 0.9188]], "relaxed_in": "r²SCAN", "starting_structure": "a guess, made by putting other elements into another crystal's structure, and relaxing or resizing it with learned potentials"}, "ground_state": {"method": "r²SCAN", "program": "dft", "energy_above_hull_meV_per_atom": 53, "magnetic_order": "none"}, "notes_on_the_results": {"notes": ["The line at 386 cm⁻¹ is 71% as strong as the strongest, so the calculation's error could make them change places.", "For the three strongest lines, the sites with at least 15% of the kinetic energy are: O2 (55%) and O3 (38%) in the E line at 367 cm⁻¹; O1 (78%) in the E line at 386 cm⁻¹; Lu3 (39%), Lu2 (25%) and Sr1 (21%) in the A line at 140 cm⁻¹. An element's sites are numbered in the structure's order."]}, "run_times": {"this_property": ["r²SCAN DFPT Γ-point phonons, permittivity and Born charges with their ground state (16 atoms, 49 k-points, further k-points of its own for the field's response): 47 s on 16 vCPUs (AMD EPYC).", "r²SCAN DFPT Raman tensors and χ⁽²⁾ with their ground state (16 atoms, 3×3×3 k-mesh, 4×4×4 k-mesh for the density and further k-points of its own for the field's response): 2.2 min on 16 vCPUs (AMD EPYC).", "Together these used 47 vCPU-minutes."]}}